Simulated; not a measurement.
{"material": "Pm-3m LaCd(110) on Imma Ca₃GeO(121)", "family": "metals on semiconductors and insulators", "design": {"substrate": "Ca3GeO", "film": "LaCd", "fit": 1}, "method": "One abrupt interface between two stoichiometric slabs in vacuum, at 0 K, with the film strained to the substrate. Indices are on the axes of each space group's standard setting. Each crystal was relaxed beforehand in r²SCAN+rVV10 in VASP. The learned potential PET-MAD ranked its faces and endings, and with D3 chose the arrangement, and but for magnetic metals and some other magnets set the film's thinning and inner displacements and each slab's far face, which DFT holds as they are. r²SCAN+rVV10 in our DFT code (PAW, 480 eV, dipole correction) relaxed up to 6 Å on each side of the interface, and the same atoms of each slab alone, for up to three pairs of endings. The values are those of the pair with the highest work of separation less the cost of its two cuts, which is the potential's less what the bare slabs gain in DFT. Band edges are those of the unstrained bulk crystals in HSE06, plus any spin–orbit shift from r²SCAN in VASP, lined up by the atoms' potentials in each slab's middle, and followed to the interface along any field there.", "check_against_measurements": {"summary": "The barriers were compared with published measurements on 249 pairs, whatever face was measured and with a pair's two barriers related by its measured gap, and were 0.45 eV off for electrons and 0.53 for holes (root mean square), with the largest misses on wide gaps. Their differences between two substrates under one metal beat predicting none, though for electrons only narrowly without the gaps of over 5 eV, but those between two metals on one substrate didn't: they were 0.44 eV off against 0.38, though 70% of those measured at 0.2 eV or more had the right sign. The works were compared with those of 62 pairs, mostly from liquid drops on ceramics or glass and then raised by 28% (the median by which the solid metals' calculated surface energies exceed their liquids' measured surface tensions), and were 0.76 J/m² too high on average, most of all on nitrides, SiC and diamond, and their differences were worse than predicting none (1.04 against 0.54 J/m²). The dipole is unchecked. Where two metals' barriers were calculated to differ by 0.65 eV or more, the measured difference was typically a third of that, so a ranking of metals is the calculation's, and may not hold in real contacts. The 25 electron barriers that were calculated at 0.6 eV or less, with 1.5 eV or more for holes, were 0.5 eV too low on average. About a fifth of the library was added after this comparison: most of its magnets, ordered alloys and semimetals, every crystal of over 24 atoms, and those with Pr, Nd or a noble gas. Eleven electron barriers with those metals, seven of them Cr's, were then 0.77 eV off, or 0.43 without Cr on BN, which was 2.2 eV too low. Three more were stopped unfinished.", "properties": {"electron barrier": {"bar": "missed, with an error in a change of substrate of 0.63 eV, against a bar of 0.40 and 1.31 for predicting no change", "least_change_taken_as_resolved": "0.65 eV"}, "hole barrier": {"bar": "missed, with an error in a change of substrate of 0.80 eV, against a bar of 0.40 and 1.71 for predicting no change", "least_change_taken_as_resolved": "0.8 eV"}}, "failed": {"a barrier's change between two metals on one substrate": "an error of 0.44 eV, against a bar of 0.40 and 0.38 for predicting no change", "work of separation": "an error in a change of 1.04 J/m², against a bar of 0.45 and 0.54 for predicting no change"}}, "known_limit": "Against measurements of liquid metals on crystals with a gap, this method's works of separation did worse than predicting no change. They are those of ideal, clean faces, and can be many times the measured ones, above all on diamond, SiC and nitrides. Our DFT code often warns that a k-mesh, which is shifted off Γ, lacks the crystal's symmetry. For 107 bulk crystals with that warning, the HSE06 gaps were within 0.1 eV of VASP's. Its effect on the slabs is untested.", "warnings": ["Nothing tests how far the two crystals would react in time, or whether this interface could be grown. Other faces, endings or oxygen contents can give very different values."], "caution": "Some of these results are doubtful; see the notes after them.", "substrate": {"formula": "Ca3GeO", "space_group": "Imma", "lattice_lengths_A": [6.639, 9.387, 6.67], "face": "(121)", "cells_in_the_ending": 1, "outer_planes_before_relaxing": "Ca₂, Ca₂Ge₂O₂ at 1.5 Å (the cut goes through a plane of Ca₄, and leaves it partly filled, with Ca₂)", "on_the_relaxed_bare_face": "each element's outermost atom lies at a depth of 0.0 Å for Ca, 1.2 Å for O and 1.4 Å for Ge", "hse06_gap_eV": 0.61, "r2scan_rvv10_gap_without_spin_orbit_coupling_eV": 0.4, "spin_orbit_coupling_included": true, "bare_ionisation_energy_eV": 1.89, "bare_electron_affinity_eV": 1.28}, "film": {"formula": "LaCd", "space_group": "Pm-3m", "lattice_lengths_A": [3.905, 3.905, 3.905], "face": "(110)", "cells_in_the_ending": 1, "outer_planes_before_relaxing": "LaCd, LaCd at 2.8 Å", "on_the_relaxed_bare_face": "each element's outermost atom lies at a depth of 0.0 Å for La and 0.2 Å for Cd", "note": "The lattice lengths are the unstrained crystal's, and the bare levels the strained film's.", "bare_work_function_eV": 3.23}, "fit": "3 cells of LaCd(110) on 1 of Ca₃GeO(121), with [1-11] along [1-11], in 62.5 Å² and 100 atoms; the film is strained by −1.5% and −1.9% in the plane and +1.9% along its normal", "values": {"electron_barrier_eV": 0.56, "hole_barrier_eV": 0.05, "work_of_separation_J_per_m2": 1.16, "shortest_distance_across_A": 2.95, "interface_dipole_eV": 1.38}, "standard_errors": {"electron_barrier_eV": 0.2, "hole_barrier_eV": 0.2, "interface_dipole_eV": 0.2}, "definitions": {"electron_barrier_eV": "The substrate's conduction edge less the Fermi level.", "hole_barrier_eV": "The Fermi level less the substrate's valence edge.", "work_of_separation_J_per_m2": "The energy to part the interface into two relaxed slabs, with the film still strained.", "shortest_distance_across_A": "The shortest distance between an atom of the substrate and one of the film.", "interface_dipole_eV": "How far joining raises the film's levels against the substrate's, from where a common vacuum level puts them.", "standard_errors": "Rough allowances for tied endings, a field in a slab, charge in r²SCAN's bands or a semimetal's gap on the k-mesh. They aren't statistical, and leave out the method's own error."}, "search": ["the learned potential PET-MAD, with D3's dispersion, relaxed 32 placings of 2 pairs of endings, and has a work of separation of 1.22 J/m² for this one", "Ca₃GeO ends, before relaxing and in one cell of its face, in Ca₂, Ca₂Ge₂O₂ at 1.5 Å (the cut goes through a plane of Ca₄, and leaves it partly filled, with Ca₂)", "LaCd ends, before relaxing and in one cell of its face, in LaCd, LaCd at 2.8 Å"], "other_endings": ["in the same DFT with Ca₃GeO ending in Ca₂, Ca₂Ge₂O₂ at 1.8 Å (the cut goes through a plane of Ca₄, and leaves it partly filled, with Ca₂), which ranks 0.08 J/m² behind: electron barrier 0.51 eV, hole barrier 0.10 eV, dipole +1.42 eV and work of separation 1.16 J/m², with a bare ionisation energy of 1.90 eV for Ca₃GeO and Cd–Ca nearest across (its joined cell's furthest atom, of La, moved 0.94 Å; less sure, for charge in r²SCAN's own bands and a slab that may have changed form)"], "bonding": "shortest distance across 2.95 Å (Cd–Ca, the film's atom first); contacts within 1.17 times their covalent radii and 0.7 Å of both atoms' shortest: Cd–Ca 4.8 per nm² at 2.95–3.36 Å, La–O 3.2 per nm² at 3.11–3.14 Å, La–Ge 1.6 per nm² at 3.27 Å, La–Ca 6.4 per nm² at 3.54–3.62 Å", "structure": {"cell_A": [[6.646, 0.0, 0.0], [-0.031, 9.411, 0.0], [0.0, 0.0, 50.4]], "symbols": "Ca Ca Ca Ge O O Ge Ca Ca Ca Ca Ca Ca Ge O O Ge Ca Ca Ca Ca Ca Ca Ge O O Ge Ca Ca Ca Ca Ca Ca Ge O O Ge Ca Ca Ca Ca Ca Ca Ge O O Ge Ca Ca Ca Ca Ca Ca Ge O O Ge Ca Ca Ca Ca Ca Ca Ge O O Ge Ca Ca Ca La Cd La Cd La Cd La Cd La Cd La Cd La Cd La Cd La Cd La Cd La Cd La Cd La Cd La Cd La Cd", "substrate_atoms": 70, "positions_from_the_learned_potential_A": [[4.38, 9.37, 7.33], [2.3, 4.64, 7.33], [6.58, 6.98, 8.48], [3.36, 6.98, 8.71], [0.32, 4.64, 8.53], [6.35, 9.33, 8.52], [3.34, 2.27, 8.68], [0.11, 2.27, 8.56], [4.92, 4.6, 9.96], [1.77, 9.24, 9.96], [1.56, 4.78, 10.44], [5.13, 9.37, 10.45], [3.22, 2.29, 11.77], [0.04, 2.29, 11.86], [3.3, 9.36, 11.89], [3.38, 4.64, 11.89], [0.02, 7.01, 11.87], [3.47, 7.0, 11.96], [1.52, 9.36, 13.37], [5.15, 4.45, 13.38], [4.88, 0.15, 13.66], [1.83, 4.66, 13.66], [6.51, 7.01, 15.03], [3.34, 7.01, 15.17], [0.02, 4.66, 15.18], [0.0, 9.37, 15.18], [3.35, 2.32, 15.18], [0.17, 2.31, 15.32], [4.85, 4.67, 16.7], [1.8, 9.17, 16.7], [1.53, 4.87, 16.98], [5.13, 9.37, 16.99], [3.2, 2.32, 18.36], [0.02, 2.31, 18.5], [3.32, 9.38, 18.5], [3.33, 4.67, 18.5], [-0.0, 7.03, 18.51], [3.47, 7.03, 18.65], [1.51, 9.38, 20.02], [5.13, 4.48, 20.02], [4.86, 0.17, 20.31], [1.81, 4.68, 20.31], [6.5, 7.04, 21.68], [3.32, 7.03, 21.82], [0.0, 4.68, 21.83], [-0.01, 9.39, 21.83], [3.33, 2.34, 21.83], [0.15, 2.33, 21.97], [4.84, 4.69, 23.34], [1.79, 9.19, 23.34], [1.52, 4.89, 23.63], [5.11, 9.4, 23.63], [3.23, 2.35, 25.11], [0.0, 2.35, 25.1], [3.3, 9.37, 25.14], [3.33, 4.74, 25.14], [-0.02, 7.06, 25.12], [3.44, 7.05, 25.21], [1.42, 9.31, 26.54], [5.21, 4.7, 26.53], [4.81, 0.01, 27.1], [1.85, 4.8, 27.09], [6.6, 7.07, 28.72], [3.32, 7.08, 28.49], [6.57, 4.68, 28.44], [0.09, 0.04, 28.43], [3.31, 2.37, 28.3], [0.06, 2.36, 28.22], [4.63, 4.59, 29.63], [2.02, 0.12, 29.63], [5.57, 0.81, 43.07], [2.25, 0.81, 42.84], [1.1, 8.65, 40.14], [0.02, 2.39, 40.37], [5.56, 0.82, 37.43], [2.23, 0.82, 37.43], [1.04, 8.58, 34.71], [0.02, 2.39, 34.26], [5.38, 0.75, 31.2], [2.12, 1.05, 32.39], [1.13, 3.94, 43.07], [4.45, 3.95, 42.84], [3.34, 2.38, 40.14], [2.22, 5.52, 40.37], [1.12, 3.95, 37.43], [4.44, 3.95, 37.43], [3.34, 2.37, 34.9], [2.18, 5.38, 34.3], [1.27, 4.0, 31.19], [4.54, 3.72, 32.4], [3.33, 7.08, 43.07], [0.01, 7.08, 42.84], [5.54, 5.51, 40.14], [4.43, 8.66, 40.37], [3.32, 7.09, 37.43], [-0.0, 7.09, 37.43], [5.58, 5.58, 34.73], [4.45, 8.78, 34.3], [3.32, 7.07, 31.7], [-0.01, 7.08, 31.98]], "relaxed_positions_A": [[4.38, 9.37, 7.33], [2.3, 4.64, 7.33], [6.58, 6.98, 8.48], [3.36, 6.98, 8.71], [0.32, 4.64, 8.53], [6.35, 9.33, 8.52], [3.34, 2.27, 8.68], [0.11, 2.27, 8.56], [4.92, 4.6, 9.96], [1.77, 9.24, 9.96], [1.56, 4.78, 10.44], [5.13, 9.37, 10.45], [3.22, 2.29, 11.77], [0.04, 2.29, 11.86], [3.3, 9.36, 11.89], [3.38, 4.64, 11.89], [0.02, 7.01, 11.87], [3.47, 7.0, 11.96], [1.52, 9.36, 13.37], [5.15, 4.45, 13.38], [4.88, 0.15, 13.66], [1.83, 4.66, 13.66], [6.51, 7.01, 15.03], [3.34, 7.01, 15.17], [0.02, 4.66, 15.18], [0.0, 9.37, 15.18], [3.35, 2.32, 15.18], [0.17, 2.31, 15.32], [4.85, 4.67, 16.7], [1.8, 9.17, 16.7], [1.53, 4.87, 16.98], [5.13, 9.37, 16.99], [3.2, 2.32, 18.36], [0.02, 2.31, 18.5], [3.32, 9.38, 18.5], [3.33, 4.67, 18.5], [-0.0, 7.03, 18.51], [3.47, 7.03, 18.65], [1.51, 9.38, 20.02], [5.13, 4.48, 20.02], [4.86, 0.17, 20.31], [1.81, 4.68, 20.31], [6.5, 7.04, 21.68], [3.32, 7.03, 21.82], [0.0, 4.68, 21.83], [-0.01, 9.39, 21.83], [3.33, 2.34, 21.83], [0.15, 2.33, 21.97], [4.84, 4.69, 23.34], [1.79, 9.19, 23.34], [1.52, 4.89, 23.63], [5.11, 9.4, 23.63], [3.23, 2.34, 25.1], [0.0, 2.35, 25.1], [3.3, 9.37, 25.14], [3.33, 4.74, 25.14], [-0.02, 7.06, 25.14], [3.42, 7.05, 25.21], [1.41, 9.33, 26.54], [5.22, 4.69, 26.53], [4.8, 0.0, 27.09], [1.85, 4.78, 27.09], [6.6, 7.06, 28.7], [3.32, 7.07, 28.53], [6.58, 4.68, 28.44], [0.08, 0.03, 28.44], [3.31, 2.36, 28.27], [0.05, 2.35, 28.23], [4.64, 4.56, 29.64], [2.01, 0.13, 29.65], [5.56, 0.8, 43.23], [2.24, 0.8, 43.0], [1.09, 8.65, 40.3], [0.01, 2.38, 40.53], [5.55, 0.81, 37.59], [2.23, 0.81, 37.59], [1.07, 8.59, 34.82], [0.01, 2.38, 34.24], [5.37, 0.73, 31.18], [2.15, 1.04, 32.46], [1.12, 3.94, 43.23], [4.44, 3.94, 43.0], [3.33, 2.37, 40.3], [2.21, 5.52, 40.53], [1.11, 3.95, 37.59], [4.43, 3.95, 37.59], [3.33, 2.37, 35.02], [2.14, 5.34, 34.38], [1.28, 4.02, 31.16], [4.5, 3.72, 32.47], [3.32, 7.08, 43.23], [0.0, 7.08, 43.0], [5.53, 5.51, 40.3], [4.42, 8.65, 40.53], [3.31, 7.09, 37.59], [-0.01, 7.09, 37.59], [5.56, 5.58, 34.83], [4.48, 8.81, 34.38], [3.32, 7.07, 31.8], [-0.0, 7.08, 32.05]], "largest_force_eV_per_A": 0.023}, "notes_on_the_results": {"warnings": ["Ca₃GeO's bare levels, and so the dipole, are those of its partly filled plane, and may be far from a real surface's. So may the line-up, where the crystals hardly bond.", "The Fermi level has reached r²SCAN's own valence band, whose carriers hold it back, so the barriers are less sure. The edges are read just behind the relaxed atoms.", "In the joined cell, through much of the slab of LaCd, some distances between neighbours have changed by about 0.4 Å beyond any strain, so it may no longer have the structure that is named."]}, "run_times": ["structure search with the learned potential PET-MAD and D3 (100 atoms): 172 s on 16 vCPUs (Intel Xeon).", "r²SCAN+rVV10 potentials and edges of a bulk crystal in our DFT code (10 atoms): 11 s on 16 vCPUs (AMD EPYC).", "HSE06 band edges of a bulk crystal in our DFT code (10 atoms): 8 s on 16 vCPUs (AMD EPYC).", "r²SCAN+rVV10 relaxation of a slab in our DFT code, 3 runs (30 to 100 atoms): 36 to 694 s each on 16 vCPUs (AMD EPYC).", "r²SCAN+rVV10 single point of a slab in our DFT code, 3 runs (30 to 100 atoms): 140 to 1,107 s each on 16 vCPUs (AMD EPYC, Intel Xeon).", "r²SCAN+rVV10 relaxation of a slab in our DFT code, 2 runs (70 atoms): 229 to 308 s each on 16 vCPUs (AMD EPYC).", "r²SCAN+rVV10 single point of a slab in our DFT code, 2 runs (70 atoms): 371 to 376 s each on 16 vCPUs (AMD EPYC)."]}